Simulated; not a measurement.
{"property": "energy of slip along a plane", "host": "ZnTe", "host_structure": "zinc-blende", "slip": "slip by 1/2[1 -1 0] on (1 1 1), in the shuffle set", "condition": "10×10²⁰ free holes per cm³", "series": ["The slip by 1/2[1 -1 0] on (1 1 1), in the shuffle set in zinc-blende ZnTe, by free carriers"], "definition": "It's the generalised stacking-fault energy: the excess over the perfect crystal, for each unit of area, as the crystal above a plane slips on that below. Its highest value is the unstable fault energy, and isn't a dislocation's Peierls barrier. On the straight path the atoms and the cell relax only along the normal. Its second half mirrors its first. On the free path they also relax sideways, at right angles to the vector. No atom relaxes along the vector, and the plane keeps its smallest cell, so a lower route may exist. The carriers have a uniform background of opposite charge in place of dopants, in the neutral crystal's lattice. The smearing weakens their binding, and a deep level can draw only on the carriers of this short cell.", "method": "r²SCAN, with plane waves and PAW, in a leaning periodic cell of 12 atoms with no vacuum, and one slip plane in its 21 Å. The learned potential PET-MAD mapped 165 shifts, up to 1.5 Å to either side of the straight path, in the unstrained neutral crystal. Its lowest route gave the free path's starts. The plane waves faded out smoothly about a cutoff of 360 eV, with Gaussian smearing of 0.1 eV, and energies are taken to zero width. It was relaxed on 9×9×1 (generalised) k-points, and its energy is on 19×19×2 (generalised). The DFT code's search for lower electronic states ran on each final structure, and included magnetic ones. HSE06, PBEsol and LDA repeated the highest points as single points on r²SCAN's structures, at 300, 300 and 300 eV. The structures were scaled by 0.992 for PBEsol and 0.981 for LDA, which brings the pure host to that functional's own volume. HSE06 took the coarser mesh, and its energies add r²SCAN's change from that to the finer one. There is no spin–orbit coupling, and no vibration or temperature. Neighbours are listed out to 3.23 Å, or to 1.22 times the nearest one's distance if that is more.", "known_errors": "The energy of slip hasn't been checked against measurements. Cells half as long again moved six curves' tops by 0.3% on average. A search on a wider grid, with about four times the points, found no lower unbroken path for any of 20 curves drawn at random. The effect of strain or of carriers hasn't been checked against measurements.", "geometry_r2SCAN": {"vector_in_the_printed_cells_ang": [2.162, -3.744, 0.0], "its_length_ang": 4.324, "gap_between_the_atomic_planes_ang": 2.648}, "straight_path": {"highest_energy_mJ_per_m2": {"r2SCAN": 721, "HSE06": 694, "PBEsol": 691, "LDA": 745}, "agreement": "The methods agree on the sign. They span 54, or 8% of their mean size.", "its_share_of_the_vector": 0.5, "steepest_slope_r2SCAN_GPa": 5.77, "curve_r2SCAN": {"share_of_the_vector": [0.062, 0.125, 0.188, 0.25, 0.312, 0.375, 0.438, 0.5], "energy_mJ_per_m2": [17.2, 66.7, 151, 270, 416, 568, 681, 721], "restoring_stress_GPa": [1.22, 2.46, 3.77, 4.99, 5.72, 5.14, 2.85, 0.0], "expansion_along_the_normal_ang": [0.04, 0.0, -0.01, -0.03, -0.04, 0.0, 0.08, 0.14], "shortest_distance_across_the_plane_ang": ["Zn–Te 2.65", "Zn–Te 2.67", "Zn–Te 2.70", "Zn–Te 2.76", "Zn–Te 2.86", "Zn–Te 3.04", "Zn–Te 3.28", "Zn–Te 3.51"]}, "at_the_highest_point_r2SCAN": {"on_the_coarser_mesh_mJ_per_m2": 727, "nearest_inequivalent_atoms": [{"element": "Zn", "height_ang": -4.9, "neighbours_ang": "3 Te at 2.636, 1 Te at 2.695", "bader_charge_e": 0.6}, {"element": "Te", "height_ang": -2.21, "neighbours_ang": "3 Zn at 2.630, 1 Zn at 2.695", "bader_charge_e": -0.52}, {"element": "Zn", "height_ang": -1.38, "neighbours_ang": "3 Te at 2.630", "bader_charge_e": 0.67}, {"element": "Te", "height_ang": 1.38, "neighbours_ang": "3 Zn at 2.668", "bader_charge_e": -0.63}, {"element": "Zn", "height_ang": 2.32, "neighbours_ang": "1 Te at 2.648, 3 Te at 2.668", "bader_charge_e": 0.6}, {"element": "Te", "height_ang": 4.97, "neighbours_ang": "4 Zn at 2.648", "bader_charge_e": -0.53}], "cell_ang": [[4.323, 0.0, 0.0], [2.162, 3.744, 0.0], [-1.081, 1.872, 21.32]], "atoms_ang": ["Te 2.162 3.744 1.266", "Zn 2.162 1.248 2.135", "Te 2.162 1.248 4.801", "Zn 4.323 2.496 5.647", "Te 4.323 2.496 8.342", "Zn 2.162 3.744 9.170", "Te 3.243 1.872 11.932", "Zn 1.081 3.120 12.874", "Te 1.081 3.120 15.523", "Zn 3.243 4.368 16.405", "Te 3.243 4.368 19.052", "Zn 3.243 1.872 19.937"]}}, "free_path": {"highest_energy_mJ_per_m2": {"r2SCAN": 652, "HSE06": 634, "PBEsol": 619, "LDA": 664}, "agreement": "The methods agree on the sign. They span 45, or 7% of their mean size.", "its_share_of_the_vector": 0.5, "curve_r2SCAN": {"share_of_the_vector": [0.062, 0.125, 0.188, 0.25, 0.312, 0.375, 0.438, 0.5, 0.562, 0.625, 0.688, 0.75, 0.812, 0.875, 0.938], "energy_mJ_per_m2": [17.0, 66.3, 149, 261, 395, 527, 621, 652, 621, 527, 395, 261, 149, 66.3, 17.0], "restoring_stress_GPa": [1.21, 2.43, 3.63, 4.65, 5.08, 4.36, 2.28, 0.0, -2.28, -4.36, -5.08, -4.65, -3.63, -2.43, -1.21], "expansion_along_the_normal_ang": [0.02, 0.01, -0.02, -0.04, -0.06, -0.06, -0.02, -0.01, -0.02, -0.06, -0.06, -0.04, -0.02, 0.01, 0.02], "move_to_the_side_ang": [0.0, -0.02, -0.09, -0.15, -0.27, -0.42, -0.6, -0.72, -0.6, -0.42, -0.27, -0.15, -0.09, -0.02, 0.0], "shortest_distance_across_the_plane_ang": ["Zn–Te 2.65", "Zn–Te 2.67", "Zn–Te 2.70", "Zn–Te 2.76", "Zn–Te 2.85", "Zn–Te 3.01", "Zn–Te 3.24", "Zn–Te 3.45", "Zn–Te 3.24", "Zn–Te 3.01", "Zn–Te 2.85", "Zn–Te 2.76", "Zn–Te 2.70", "Zn–Te 2.67", "Zn–Te 2.65"]}, "at_the_highest_point_r2SCAN": {"on_the_coarser_mesh_mJ_per_m2": 656, "nearest_inequivalent_atoms": [{"element": "Zn", "height_ang": -4.81, "neighbours_ang": "2 Te at 2.636, 1 Te at 2.641, 1 Te at 2.686", "bader_charge_e": 0.61}, {"element": "Te", "height_ang": -2.12, "neighbours_ang": "1 Zn at 2.598, 2 Zn at 2.641, 1 Zn at 2.686", "bader_charge_e": -0.52}, {"element": "Zn", "height_ang": -1.3, "neighbours_ang": "1 Te at 2.598, 2 Te at 2.641", "bader_charge_e": 0.67}, {"element": "Te", "height_ang": 1.3, "neighbours_ang": "1 Zn at 2.651, 2 Zn at 2.688", "bader_charge_e": -0.64}, {"element": "Zn", "height_ang": 2.27, "neighbours_ang": "1 Te at 2.645, 1 Te at 2.651, 2 Te at 2.688", "bader_charge_e": 0.61}, {"element": "Te", "height_ang": 4.91, "neighbours_ang": "4 Zn at 2.647", "bader_charge_e": -0.54}], "cell_ang": [[4.323, 0.0, 0.0], [2.162, 3.744, 0.0], [-1.7, 1.515, 21.171]], "atoms_ang": ["Te 2.223 3.779 1.340", "Zn 2.222 1.283 2.212", "Te 2.229 1.287 4.874", "Zn 4.394 2.537 5.726", "Te 4.317 2.492 8.411", "Zn 2.129 3.725 9.228", "Te 2.662 1.537 11.837", "Zn 0.478 2.772 12.801", "Te 0.531 2.803 15.446", "Zn 2.691 4.050 16.329", "Te 2.690 4.049 18.976", "Zn 2.689 1.552 19.862"]}}, "perfect_crystal_r2SCAN": {"space_group": "F-43m (216)", "unstrained_cell_to_which_the_indices_refer": {"a_ang": 6.114, "b_ang": 6.114, "c_ang": 6.114, "alpha": 90.0, "beta": 90.0, "gamma": 90.0}, "bulk_modulus_at_fixed_shape_and_sites_GPa": 50, "unstrained_gap_eV": 1.8, "atoms": [{"element": "Te", "neighbours_ang": "4 Zn at 2.648", "bader_charge_e": -0.56}, {"element": "Zn", "neighbours_ang": "4 Te at 2.648", "bader_charge_e": 0.61}]}, "run_times": ["r²SCAN relaxation of the perfect crystal, in the DFT code (2 atoms): 9 s on 8 vCPUs (AMD EPYC).", "a search of paths of slip on the learned potential PET-MAD (8 atoms): 22 s on 16 vCPUs (AMD EPYC).", "r²SCAN single points of the perfect crystal, in the DFT code (12 atoms): 90 s on 8 vCPUs (Intel Xeon).", "r²SCAN relaxations and single points along a slip, in the DFT code, 3 runs (12 atoms): 146 to 2,353 s each on 16 vCPUs (Intel Xeon).", "HSE06 single points on r²SCAN's structures, in the DFT code (12 atoms): 337 s on 16 vCPUs (Intel Xeon).", "PBEsol search for the perfect crystal's volume, in the DFT code (2 atoms): 5 s on 8 vCPUs (AMD EPYC).", "PBEsol single points on r²SCAN's structures, in the DFT code (12 atoms): 177 s on 16 vCPUs (Intel Xeon).", "LDA search for the perfect crystal's volume, in the DFT code (2 atoms): 3 s on 8 vCPUs (AMD EPYC).", "LDA single points on r²SCAN's structures, in the DFT code (12 atoms): 186 s on 16 vCPUs (Intel Xeon)."]}